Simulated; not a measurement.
{"step": "cyclo[C(CHCH3)CHCHCHCH]* → cyclo[C(CH)CHCHCHCH]* + CH3*", "face": "δ-Ni₂Si(100)", "method": "r²SCAN+rVV10 single points in two plane-wave PAW programs, our DFT code and VASP 6.6.1 (at 600 eV, mostly on its GW or hard potentials, with real-space projectors and from a rough start in RPBE), on a saddle and the minima on its two sides, as rev-vdW-DF2 made them from a learned potential's path. They share the slab of 72 atoms, the k-mesh and the smearing. Both values are without spin, so that they can be compared. rev-vdW-DF2 found no moment at the saddle, though r²SCAN may have a lower, magnetic state. The minima needn't be the lowest states of the reactants and products, and a star marks what is adsorbed. This tests the programs, and says nothing of the functional's own error.", "bonded": {"before": "C to 1 Ni (×6); H to 1 Ni", "top": "C to 1 Ni (×5); C to 2 Ni", "after": "C to 1 Ni (×5); C to 2 Ni"}, "top_above_the_minimum_before_it_eV": {"our DFT code": 1.228, "VASP": 1.234, "difference": "0.006 eV, 0.5% of their mean size"}, "top_above_the_minimum_after_it_eV": {"our DFT code": 0.148, "VASP": 0.153, "difference": "0.005 eV, 3.3% of their mean size"}, "run_times": ["r²SCAN+rVV10 single point on a slab in our DFT code, with a search for lower electronic states, 3 runs (87 atoms): 123 to 244 s each on 16 vCPUs (AMD EPYC)."]}